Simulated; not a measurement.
{"formula": "La3Ge6N11", "space_group": "P4bm", "property": "infrared spectrum", "method": {"name": "r²SCAN, from the harmonic vibrations at Γ and the Born charges", "program": "dft", "known_error": "In our tests of r²SCAN on 200 measured infrared and Raman lines of 41 crystals, half of the frequencies were within 1.6% and nine in ten within 7%, soft ones worst, but no intensity was compared with a measurement."}, "notes": ["By symmetry, the optical modes are 12B1 + 16B2, seen in Raman spectra alone; 16A1 + 30E, seen in both Raman and infrared spectra; and 13A2, seen in neither.", "Only a few kinds of bond are examined in naming a mode's motion, so it may also stretch others.", "The lines are at their harmonic, transverse frequencies. Stability away from Γ wasn't calculated. Intensities are areas, averaged over directions and for a mole of the formula as it's written. A relative one has the largest as 100, and is null where symmetry forbids the line. Brackets give the direction of the field that is absorbed. Only the main shares of the kinetic energy are given.", "The remaining notes are on the crystal's structure and ground state.", "The gap in r²SCAN is typically 20 to 30% too narrow, by our tests."], "structure": {"cell": {"a": 10.536, "c": 5.115}, "sites": [["La", "2a", 0, 0, 0], ["La", "4c", 0.1797, 0.6797, 0.0108], ["Ge", "4c", 0.3811, 0.8811, 0.063], ["Ge", "8d", 0.079, 0.2084, 0.547], ["N", "2b", 0.5, 0, 0.1143], ["N", "4c", 0.3487, 0.8487, 0.7108], ["N", "8d", 0.0788, 0.2214, 0.1877], ["N", "8d", 0.0804, 0.8177, 0.678]], "relaxed_in": "r²SCAN", "starting_structure": "a guess, made by putting other elements into another crystal's structure, and relaxing or resizing it with learned potentials"}, "values": {"infrared_active_lines": 46, "strongest_line_cm-1": 723, "its_intensity_km_per_mol": 3924, "total_intensity_km_per_mol": 23266, "highest_polar_longitudinal_frequency_cm-1": 1008, "lines": [{"frequency_cm-1": 65, "symmetry": "E (⊥ c)", "relative_intensity": 0, "raman_active": true, "kinetic_energy": "La 73%, Ge 16%"}, {"frequency_cm-1": 73, "symmetry": "B2", "relative_intensity": null, "raman_active": true, "kinetic_energy": "La 90%"}, {"frequency_cm-1": 87, "symmetry": "B1", "relative_intensity": null, "raman_active": true, "kinetic_energy": "La 73%"}, {"frequency_cm-1": 91, "symmetry": "A1 (∥ c)", "relative_intensity": 0, "raman_active": true, "kinetic_energy": "La 74%, Ge 19%"}, {"frequency_cm-1": 93, "symmetry": "E (⊥ c)", "relative_intensity": 5, "raman_active": true, "kinetic_energy": "La 75%"}, {"frequency_cm-1": 96, "symmetry": "A2", "relative_intensity": null, "raman_active": false, "kinetic_energy": "La 75%, Ge 16%"}, {"frequency_cm-1": 111, "symmetry": "A1 (∥ c)", "relative_intensity": 0, "raman_active": true, "kinetic_energy": "La 71%, Ge 22%"}, {"frequency_cm-1": 113, "symmetry": "A2", "relative_intensity": null, "raman_active": false, "kinetic_energy": "La 86%"}, {"frequency_cm-1": 115, "symmetry": "E (⊥ c)", "relative_intensity": 9, "raman_active": true, "kinetic_energy": "Ge 40%, N 34%, La 27%"}, {"frequency_cm-1": 125, "symmetry": "E (⊥ c)", "relative_intensity": 0, "raman_active": true, "kinetic_energy": "La 43%, N 32%, Ge 25%"}, {"frequency_cm-1": 131, "symmetry": "B2", "relative_intensity": null, "raman_active": true, "kinetic_energy": "Ge 78%, N 18%"}, {"frequency_cm-1": 137, "symmetry": "E (⊥ c)", "relative_intensity": 16, "raman_active": true, "kinetic_energy": "La 46%, Ge 40%"}, {"frequency_cm-1": 139, "symmetry": "B1", "relative_intensity": null, "raman_active": true, "kinetic_energy": "Ge 70%, N 29%"}, {"frequency_cm-1": 139, "symmetry": "A1 (∥ c)", "relative_intensity": 0, "raman_active": true, "kinetic_energy": "Ge 44%, La 37%, N 19%"}, {"frequency_cm-1": 144, "symmetry": "A1 (∥ c)", "relative_intensity": 4, "raman_active": true, "kinetic_energy": "La 60%, Ge 31%"}, {"frequency_cm-1": 145, "symmetry": "E (⊥ c)", "relative_intensity": 8, "raman_active": true, "kinetic_energy": "La 54%, N 28%, Ge 18%"}, {"frequency_cm-1": 146, "symmetry": "A2", "relative_intensity": null, "raman_active": false, "kinetic_energy": "Ge 64%, N 23%"}, {"frequency_cm-1": 156, "symmetry": "B2", "relative_intensity": null, "raman_active": true, "kinetic_energy": "La 91%"}, {"frequency_cm-1": 159, "symmetry": "E (⊥ c)", "relative_intensity": 0, "raman_active": true, "kinetic_energy": "La 77%, Ge 18%"}, {"frequency_cm-1": 159, "symmetry": "B1", "relative_intensity": null, "raman_active": true, "kinetic_energy": "N 47%, Ge 30%, La 22%"}, {"frequency_cm-1": 175, "symmetry": "E (⊥ c)", "relative_intensity": 1, "raman_active": true, "kinetic_energy": "Ge 52%, N 28%, La 20%"}, {"frequency_cm-1": 188, "symmetry": "B2", "relative_intensity": null, "raman_active": true, "kinetic_energy": "N 69%, Ge 30%"}, {"frequency_cm-1": 193, "symmetry": "E (⊥ c)", "relative_intensity": 5, "raman_active": true, "kinetic_energy": "Ge 72%, N 24%"}, {"frequency_cm-1": 196, "symmetry": "A2", "relative_intensity": null, "raman_active": false, "kinetic_energy": "Ge 79%, N 19%"}, {"frequency_cm-1": 206, "symmetry": "B1", "relative_intensity": null, "raman_active": true, "kinetic_energy": "N 65%, Ge 35%"}, {"frequency_cm-1": 207, "symmetry": "B2", "relative_intensity": null, "raman_active": true, "kinetic_energy": "N 47%, Ge 44%"}, {"frequency_cm-1": 211, "symmetry": "A1 (∥ c)", "relative_intensity": 0, "raman_active": true, "kinetic_energy": "N 80%, Ge 18%"}, {"frequency_cm-1": 213, "symmetry": "E (⊥ c)", "relative_intensity": 0, "raman_active": true, "kinetic_energy": "Ge 61%, N 34%"}, {"frequency_cm-1": 217, "symmetry": "A2", "relative_intensity": null, "raman_active": false, "kinetic_energy": "Ge 64%, N 20%, La 17%"}, {"frequency_cm-1": 238, "symmetry": "E (⊥ c)", "relative_intensity": 0, "raman_active": true, "kinetic_energy": "Ge 60%, N 23%, La 17%"}, {"frequency_cm-1": 243, "symmetry": "B1", "relative_intensity": null, "raman_active": true, "kinetic_energy": "Ge 87%"}, {"frequency_cm-1": 250, "symmetry": "B2", "relative_intensity": null, "raman_active": true, "kinetic_energy": "N 58%, Ge 41%"}, {"frequency_cm-1": 257, "symmetry": "A2", "relative_intensity": null, "raman_active": false, "kinetic_energy": "Ge 69%, N 29%"}, {"frequency_cm-1": 263, "symmetry": "E (⊥ c)", "relative_intensity": 7, "raman_active": true, "kinetic_energy": "Ge 57%, N 37%"}, {"frequency_cm-1": 266, "symmetry": "B1", "relative_intensity": null, "raman_active": true, "kinetic_energy": "Ge 76%, N 24%"}, {"frequency_cm-1": 281, "symmetry": "E (⊥ c)", "relative_intensity": 1, "raman_active": true, "kinetic_energy": "Ge 50%, N 49%"}, {"frequency_cm-1": 283, "symmetry": "B2", "relative_intensity": null, "raman_active": true, "kinetic_energy": "N 61%, Ge 35%"}, {"frequency_cm-1": 295, "symmetry": "A1 (∥ c)", "relative_intensity": 2, "raman_active": true, "kinetic_energy": "N 74%, Ge 24%"}, {"frequency_cm-1": 297, "symmetry": "A2", "relative_intensity": null, "raman_active": false, "kinetic_energy": "N 60%, Ge 36%"}, {"frequency_cm-1": 298, "symmetry": "E (⊥ c)", "relative_intensity": 2, "raman_active": true, "kinetic_energy": "N 64%, Ge 33%"}, {"frequency_cm-1": 300, "symmetry": "A1 (∥ c)", "relative_intensity": 3, "raman_active": true, "kinetic_energy": "Ge 59%, N 40%"}, {"frequency_cm-1": 308, "symmetry": "E (⊥ c)", "relative_intensity": 22, "raman_active": true, "kinetic_energy": "N 72%, Ge 27%"}, {"frequency_cm-1": 309, "symmetry": "A1 (∥ c)", "relative_intensity": 11, "raman_active": true, "kinetic_energy": "Ge 66%, N 29%"}, {"frequency_cm-1": 318, "symmetry": "B2", "relative_intensity": null, "raman_active": true, "kinetic_energy": "Ge 76%, N 24%"}, {"frequency_cm-1": 318, "symmetry": "E (⊥ c)", "relative_intensity": 13, "raman_active": true, "kinetic_energy": "Ge 67%, N 32%"}, {"frequency_cm-1": 342, "symmetry": "B2", "relative_intensity": null, "raman_active": true, "kinetic_energy": "Ge 59%, N 41%"}, {"frequency_cm-1": 348, "symmetry": "E (⊥ c)", "relative_intensity": 29, "raman_active": true, "kinetic_energy": "N 56%, Ge 43%"}, {"frequency_cm-1": 356, "symmetry": "E (⊥ c)", "relative_intensity": 32, "raman_active": true, "kinetic_energy": "Ge 54%, N 43%"}, {"frequency_cm-1": 359, "symmetry": "A1 (∥ c)", "relative_intensity": 4, "raman_active": true, "kinetic_energy": "N 53%, Ge 47%"}, {"frequency_cm-1": 368, "symmetry": "B1", "relative_intensity": null, "raman_active": true, "kinetic_energy": "N 62%, Ge 35%"}, {"frequency_cm-1": 372, "symmetry": "B2", "relative_intensity": null, "raman_active": true, "kinetic_energy": "Ge 63%, N 37%"}, {"frequency_cm-1": 401, "symmetry": "A1 (∥ c)", "relative_intensity": 0, "raman_active": true, "kinetic_energy": "Ge 63%, N 34%"}, {"frequency_cm-1": 408, "symmetry": "A2", "relative_intensity": null, "raman_active": false, "kinetic_energy": "N 76%, Ge 23%"}, {"frequency_cm-1": 419, "symmetry": "E (⊥ c)", "relative_intensity": 8, "raman_active": true, "kinetic_energy": "N 89%"}, {"frequency_cm-1": 422, "symmetry": "A1 (∥ c)", "relative_intensity": 23, "raman_active": true, "kinetic_energy": "N 73%, Ge 27%"}, {"frequency_cm-1": 432, "symmetry": "B2", "relative_intensity": null, "raman_active": true, "kinetic_energy": "N 85%"}, {"frequency_cm-1": 501, "symmetry": "B1", "relative_intensity": null, "raman_active": true, "kinetic_energy": "N 83%, Ge 17%", "motion": "stretches Ge–N"}, {"frequency_cm-1": 517, "symmetry": "E (⊥ c)", "relative_intensity": 5, "raman_active": true, "kinetic_energy": "N 87%"}, {"frequency_cm-1": 538, "symmetry": "A2", "relative_intensity": null, "raman_active": false, "kinetic_energy": "N 93%"}, {"frequency_cm-1": 546, "symmetry": "E (⊥ c)", "relative_intensity": 12, "raman_active": true, "kinetic_energy": "N 87%"}, {"frequency_cm-1": 557, "symmetry": "B2", "relative_intensity": null, "raman_active": true, "kinetic_energy": "N 81%, Ge 18%"}, {"frequency_cm-1": 558, "symmetry": "B1", "relative_intensity": null, "raman_active": true, "kinetic_energy": "N 85%, Ge 15%", "motion": "stretches Ge–N"}, {"frequency_cm-1": 565, "symmetry": "A1 (∥ c)", "relative_intensity": 40, "raman_active": true, "kinetic_energy": "N 92%"}, {"frequency_cm-1": 566, "symmetry": "E (⊥ c)", "relative_intensity": 30, "raman_active": true, "kinetic_energy": "N 83%, Ge 17%", "motion": "stretches Ge–N"}, {"frequency_cm-1": 584, "symmetry": "E (⊥ c)", "relative_intensity": 16, "raman_active": true, "kinetic_energy": "N 88%", "motion": "stretches Ge–N"}, {"frequency_cm-1": 606, "symmetry": "A2", "relative_intensity": null, "raman_active": false, "kinetic_energy": "N 87%", "motion": "stretches Ge–N"}, {"frequency_cm-1": 607, "symmetry": "B2", "relative_intensity": null, "raman_active": true, "kinetic_energy": "N 87%", "motion": "stretches Ge–N"}, {"frequency_cm-1": 617, "symmetry": "A1 (∥ c)", "relative_intensity": 41, "raman_active": true, "kinetic_energy": "N 88%", "motion": "stretches Ge–N"}, {"frequency_cm-1": 710, "symmetry": "B1", "relative_intensity": null, "raman_active": true, "kinetic_energy": "N 89%", "motion": "stretches Ge–N"}, {"frequency_cm-1": 723, "symmetry": "E (⊥ c)", "relative_intensity": 100, "raman_active": true, "kinetic_energy": "N 89%", "motion": "stretches Ge–N"}, {"frequency_cm-1": 735, "symmetry": "A1 (∥ c)", "relative_intensity": 44, "raman_active": true, "kinetic_energy": "N 92%", "motion": "stretches Ge–N"}, {"frequency_cm-1": 742, "symmetry": "B2", "relative_intensity": null, "raman_active": true, "kinetic_energy": "N 93%", "motion": "stretches Ge–N"}, {"frequency_cm-1": 746, "symmetry": "E (⊥ c)", "relative_intensity": 23, "raman_active": true, "kinetic_energy": "N 92%", "motion": "stretches Ge–N"}, {"frequency_cm-1": 767, "symmetry": "B1", "relative_intensity": null, "raman_active": true, "kinetic_energy": "N 94%", "motion": "stretches Ge–N"}, {"frequency_cm-1": 773, "symmetry": "E (⊥ c)", "relative_intensity": 3, "raman_active": true, "kinetic_energy": "N 94%", "motion": "stretches Ge–N"}, {"frequency_cm-1": 774, "symmetry": "A2", "relative_intensity": null, "raman_active": false, "kinetic_energy": "N 92%", "motion": "stretches Ge–N"}, {"frequency_cm-1": 789, "symmetry": "A2", "relative_intensity": null, "raman_active": false, "kinetic_energy": "N 94%", "motion": "stretches Ge–N"}, {"frequency_cm-1": 792, "symmetry": "A1 (∥ c)", "relative_intensity": 8, "raman_active": true, "kinetic_energy": "N 94%", "motion": "stretches Ge–N"}, {"frequency_cm-1": 792, "symmetry": "E (⊥ c)", "relative_intensity": 15, "raman_active": true, "kinetic_energy": "N 96%", "motion": "stretches Ge–N"}, {"frequency_cm-1": 807, "symmetry": "A2", "relative_intensity": null, "raman_active": false, "kinetic_energy": "N 91%", "motion": "stretches Ge–N"}, {"frequency_cm-1": 812, "symmetry": "B2", "relative_intensity": null, "raman_active": true, "kinetic_energy": "N 96%", "motion": "stretches Ge–N"}, {"frequency_cm-1": 824, "symmetry": "A1 (∥ c)", "relative_intensity": 0, "raman_active": true, "kinetic_energy": "N 96%", "motion": "stretches Ge–N"}, {"frequency_cm-1": 851, "symmetry": "E (⊥ c)", "relative_intensity": 18, "raman_active": true, "kinetic_energy": "N 95%", "motion": "stretches Ge–N"}, {"frequency_cm-1": 857, "symmetry": "E (⊥ c)", "relative_intensity": 0, "raman_active": true, "kinetic_energy": "N 94%", "motion": "stretches Ge–N"}, {"frequency_cm-1": 872, "symmetry": "B1", "relative_intensity": null, "raman_active": true, "kinetic_energy": "N 97%", "motion": "stretches Ge–N"}, {"frequency_cm-1": 881, "symmetry": "B2", "relative_intensity": null, "raman_active": true, "kinetic_energy": "N 94%", "motion": "stretches Ge–N"}, {"frequency_cm-1": 994, "symmetry": "E (⊥ c)", "relative_intensity": 28, "raman_active": true, "kinetic_energy": "N 94%", "motion": "stretches Ge–N"}]}, "ground_state": {"method": "r²SCAN", "program": "dft", "energy_above_hull_meV_per_atom": 0, "magnetic_order": "none"}, "notes_on_the_results": {"notes": ["The Born charges, as means over directions and each element's atoms, are 4.01 for La, 3.22 for Ge and −2.85 for N. A line's dipole needn't follow from the mean Born charges, since their principal values run from 2.58 to 3.99 for Ge and from −4.82 to −1.31 for N."]}, "run_times": {"this_property": ["r²SCAN DFPT Γ-point phonons, permittivity and Born charges with their ground state (40 atoms, 24 k-points, further k-points of its own for the field's response): 4.6 min on 16 vCPUs (Intel Xeon)."]}}